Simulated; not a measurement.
{"material": "P4/nmm BiOF(001) on Pnma Ca₂Si(001)", "family": "junctions of semiconductors and insulators", "design": {"substrate": "Ca2Si", "film": "BiOF", "fit": 1}, "method": "One abrupt interface between two stoichiometric slabs in vacuum, at 0 K, with the film strained to the substrate. Indices are on the axes of each space group's standard setting. Each crystal was relaxed beforehand in r²SCAN+rVV10 in VASP. The learned potential PET-MAD ranked its faces and endings, and with D3 chose the arrangement, and but for magnetic metals and some other magnets set the film's thinning and inner displacements and each slab's far face, which DFT holds as they are. r²SCAN+rVV10 in our DFT code (PAW, 480 eV, dipole correction) relaxed up to 6 Å on each side of the interface, and the same atoms of each slab alone, for up to three pairs of endings. The values are those of the pair with the highest work of separation less the cost of its two cuts, which is the potential's. Band edges are those of the unstrained bulk crystals in HSE06, plus any spin–orbit shift, lined up by the atoms' potentials in each slab's middle, and followed to the interface along any field there. The spin–orbit shifts of BiOF are HSE06's own, on that build. They're how far the whole zone's edges move, against the mean potential, when the coupling is turned on.", "check_against_measurements": {"summary": "The valence offsets were compared with published measurements on 103 pairs, whatever face was measured, and the conduction offsets on 40, many of them derived from measured gaps. They were 0.91 and 0.93 eV off (root mean square). Half of the valence offsets were within 0.38 eV, but 19 missed by over 1 eV, and the worst by 3.9 eV. Sorted afterwards, those with a face that is said to be made neutral by a partly filled plane, or with a warning of a field, did no better than predicting no change, and those with a gap of over 6 eV were about 1.2 eV off. The work and the dipole are unchecked. About a fifth of the library was added after this comparison: most of its magnets, ordered alloys and semimetals, every crystal of over 24 atoms, and those with Pr, Nd or a noble gas.", "properties": {"valence offset": {"bar": "missed, with a mean error in a change of 0.92 eV, against a bar of 0.35 and 1.76 for predicting no change", "least_change_taken_as_resolved": "0.95 eV"}, "conduction offset": {"bar": "missed, with a mean error in a change of 0.70 eV, against a bar of 0.35 and 1.42 for predicting no change", "least_change_taken_as_resolved": "0.95 eV"}}}, "warnings": ["Nothing tests how far the two crystals would react in time, or whether this interface could be grown. Other faces, endings or oxygen contents can give very different values."], "caution": "Some of these results are doubtful; see the notes after them.", "substrate": {"formula": "Ca2Si", "space_group": "Pnma", "lattice_lengths_A": [7.59, 4.809, 8.998], "face": "(001)", "cells_in_the_ending": 1, "outer_planes_before_relaxing": "Ca, CaSi at 0.8 Å, CaSi at 2.4 Å", "on_the_relaxed_bare_face": "each element's outermost atom lies at a depth of 0.0 Å for Ca and 0.6 Å for Si", "hse06_gap_eV": 0.68, "r2scan_rvv10_gap_without_spin_orbit_coupling_eV": 0.5, "spin_orbit_coupling_included": false, "bare_ionisation_energy_eV": 2.78, "bare_electron_affinity_eV": 2.11}, "film": {"formula": "BiOF", "space_group": "P4/nmm", "lattice_lengths_A": [3.729, 3.729, 6.179], "face": "(001)", "cells_in_the_ending": 1, "outer_planes_before_relaxing": "F, Bi at 0.8 Å, O₂ at 2.1 Å", "on_the_relaxed_bare_face": "each element's outermost atom lies at a depth of 0.0 Å for F, 0.8 Å for Bi and 2.1 Å for O", "note": "The lattice lengths are the unstrained crystal's, and the bare levels the strained film's.", "hse06_gap_eV": 4.09, "r2scan_rvv10_gap_without_spin_orbit_coupling_eV": 3.78, "spin_orbit_coupling_included": true, "bare_ionisation_energy_eV": 7.52, "bare_electron_affinity_eV": 3.44}, "fit": "8 cells of BiOF(001) on 3 of Ca₂Si(001), with [100] along [100], in 109.5 Å² and 234 atoms; the film is strained by +1.8% and −3.3% in the plane and +1.2% along its normal", "values": {"valence_offset_eV": -3.94, "conduction_offset_eV": -0.53, "work_of_separation_J_per_m2": 1.35, "shortest_distance_across_A": 2.16, "interface_dipole_eV": 0.8, "alignment": "staggered (type II), with the lower conduction edge in BiOF and the higher valence edge in Ca₂Si"}, "standard_errors": {}, "definitions": {"valence_offset_eV": "The film's valence edge less the substrate's.", "conduction_offset_eV": "The film's conduction edge less the substrate's.", "work_of_separation_J_per_m2": "The energy to part the interface into two relaxed slabs, with the film still strained.", "shortest_distance_across_A": "The shortest distance between an atom of the substrate and one of the film.", "interface_dipole_eV": "How far joining raises the film's levels against the substrate's, from where a common vacuum level puts them."}, "search": ["the learned potential PET-MAD, with D3's dispersion, relaxed 32 placings, and has a work of separation of 1.52 J/m² for this one", "Ca₂Si ends, before relaxing and in one cell of its face, in Ca, CaSi at 0.8 Å, CaSi at 2.4 Å", "BiOF ends, before relaxing and in one cell of its face, in F, Bi at 0.8 Å, O₂ at 2.1 Å"], "other_endings": [], "bonding": "shortest distance across 2.16 Å (F–Ca, the film's atom first); contacts within 1.17 times their covalent radii and 0.7 Å of both atoms' shortest: F–Ca 12.8 per nm² at 2.16–2.55 Å, Bi–Si 1.8 per nm² at 2.71–3.00 Å, Bi–Ca 0.9 per nm² at 3.14 Å", "structure": {"cell_A": [[0.0, 7.59, 0.0], [-14.427, 0.0, 0.0], [0.0, 0.0, 53.76]], "symbols": "Ca Si Ca Ca Si Ca Ca Si Ca Ca Si Ca Ca Si Ca Ca Si Ca Ca Si Ca Ca Si Ca Ca Si Ca Ca Si Ca Ca Si Ca Ca Si Ca Ca Si Ca Ca Si Ca Ca Si Ca Ca Si Ca Ca Si Ca Ca Si Ca Ca Si Ca Ca Si Ca Ca Si Ca Ca Si Ca Ca Si Ca Ca Si Ca Ca Si Ca Ca Si Ca Ca Si Ca Ca Si Ca Ca Si Ca Ca Si Ca F Bi O O Bi F F Bi O O Bi F F Bi O O Bi F F Bi O O Bi F F Bi O O Bi F F Bi O O Bi F F Bi O O Bi F F Bi O O Bi F F Bi O O Bi F F Bi O O Bi F F Bi O O Bi F F Bi O O Bi F F Bi O O Bi F F Bi O O Bi F F Bi O O Bi F F Bi O O Bi F F Bi O O Bi F F Bi O O Bi F F Bi O O Bi F F Bi O O Bi F F Bi O O Bi F F Bi O O Bi F F Bi O O Bi F F Bi O O Bi F", "substrate_atoms": 90, "positions_from_the_learned_potential_A": [[-6.01, 3.54, 6.87], [-8.42, 1.94, 7.5], [-8.42, 6.58, 7.51], [-6.01, 1.07, 8.99], [-6.02, 5.68, 9.14], [-8.42, 3.68, 9.89], [-8.41, 7.48, 11.16], [-6.01, 1.92, 11.83], [-6.01, 4.97, 12.09], [-8.42, 2.62, 13.45], [-8.42, 5.67, 13.71], [-6.01, 0.15, 14.38], [-6.01, 3.94, 15.66], [-8.42, 1.87, 16.33], [-8.42, 6.42, 16.59], [-6.01, 1.17, 17.94], [-6.01, 5.72, 18.2], [-8.42, 3.65, 18.87], [-8.42, 7.44, 20.16], [-6.01, 1.92, 20.83], [-6.01, 4.97, 21.09], [-8.42, 2.62, 22.44], [-8.42, 5.67, 22.7], [-6.0, 0.12, 23.49], [-6.03, 3.76, 24.71], [-8.45, 1.84, 25.31], [-8.37, 6.47, 25.7], [-5.59, 0.9, 27.3], [-5.97, 5.52, 27.1], [-8.01, 3.5, 27.91], [-1.2, 3.54, 6.87], [-3.61, 1.94, 7.5], [-3.62, 6.58, 7.51], [-1.2, 1.07, 8.99], [-1.21, 5.68, 9.14], [-3.61, 3.68, 9.89], [-3.6, 7.48, 11.16], [-1.2, 1.92, 11.83], [-1.2, 4.97, 12.09], [-3.61, 2.62, 13.45], [-3.61, 5.67, 13.71], [-1.2, 0.15, 14.38], [-1.2, 3.94, 15.66], [-3.61, 1.87, 16.33], [-3.61, 6.42, 16.59], [-1.2, 1.17, 17.94], [-1.2, 5.72, 18.2], [-3.61, 3.65, 18.87], [-3.61, 7.44, 20.16], [-1.2, 1.92, 20.83], [-1.2, 4.97, 21.09], [-3.61, 2.62, 22.44], [-3.61, 5.67, 22.7], [-1.25, 0.14, 23.54], [-1.21, 3.78, 24.67], [-3.59, 1.79, 25.2], [-3.6, 6.31, 25.55], [-1.48, 0.82, 27.68], [-1.21, 5.64, 26.95], [-3.36, 3.71, 27.88], [-10.82, 3.54, 6.87], [-13.23, 1.94, 7.5], [-13.23, 6.58, 7.51], [-10.82, 1.07, 8.99], [-10.83, 5.68, 9.14], [-13.23, 3.68, 9.89], [-13.22, 7.48, 11.16], [-10.82, 1.92, 11.83], [-10.82, 4.97, 12.09], [-13.22, 2.62, 13.45], [-13.22, 5.67, 13.71], [-10.82, 0.15, 14.38], [-10.82, 3.94, 15.66], [-13.22, 1.87, 16.33], [-13.22, 6.42, 16.59], [-10.82, 1.17, 17.94], [-10.82, 5.72, 18.2], [-13.22, 3.65, 18.87], [-13.22, 7.44, 20.16], [-10.82, 1.92, 20.83], [-10.82, 4.97, 21.09], [-13.22, 2.62, 22.44], [-13.22, 5.67, 22.7], [-10.78, 0.13, 23.51], [-10.77, 3.75, 24.7], [-13.21, 1.82, 25.33], [-13.29, 6.45, 25.56], [-11.17, 1.09, 27.55], [-10.88, 5.54, 27.07], [-13.55, 3.7, 27.68], [-13.12, 6.18, 46.89], [-11.33, 3.89, 46.06], [-13.13, 4.01, 44.71], [-11.32, 5.91, 44.77], [-13.13, 5.86, 43.44], [-11.32, 4.12, 42.56], [-13.12, 5.96, 40.65], [-11.32, 4.06, 39.8], [-13.12, 4.06, 38.46], [-11.32, 5.96, 38.51], [-13.13, 5.96, 37.17], [-11.32, 4.06, 36.32], [-13.3, 6.01, 34.31], [-11.28, 4.17, 33.44], [-13.14, 4.07, 32.02], [-11.37, 5.99, 32.2], [-13.01, 6.03, 30.88], [-11.78, 2.88, 28.79], [-9.51, 6.18, 46.89], [-7.72, 3.89, 46.06], [-9.52, 4.01, 44.71], [-7.72, 5.91, 44.77], [-9.52, 5.86, 43.44], [-7.71, 4.12, 42.56], [-9.51, 5.96, 40.65], [-7.72, 4.06, 39.8], [-9.52, 4.06, 38.46], [-7.71, 5.96, 38.51], [-9.52, 5.96, 37.17], [-7.71, 4.06, 36.32], [-9.63, 5.75, 34.3], [-7.84, 4.14, 33.58], [-9.53, 3.96, 32.2], [-7.62, 5.97, 32.42], [-9.32, 6.32, 28.92], [-7.41, 3.86, 30.08], [-5.91, 6.18, 46.89], [-4.11, 3.89, 46.06], [-5.91, 4.01, 44.71], [-4.11, 5.91, 44.77], [-5.91, 5.86, 43.44], [-4.1, 4.12, 42.56], [-5.91, 5.96, 40.65], [-4.11, 4.06, 39.8], [-5.91, 4.06, 38.46], [-4.11, 5.96, 38.51], [-5.91, 5.96, 37.17], [-4.11, 4.06, 36.32], [-5.63, 5.83, 34.43], [-4.09, 4.21, 33.64], [-5.88, 4.06, 32.29], [-4.12, 5.94, 32.21], [-6.05, 5.87, 31.03], [-3.95, 4.04, 30.0], [-2.3, 6.18, 46.89], [-0.51, 3.89, 46.06], [-2.31, 4.01, 44.71], [-0.5, 5.91, 44.77], [-2.31, 5.86, 43.44], [-0.5, 4.12, 42.56], [-2.3, 5.96, 40.65], [-0.5, 4.06, 39.8], [-2.3, 4.06, 38.46], [-0.5, 5.96, 38.51], [-2.31, 5.96, 37.17], [-0.5, 4.06, 36.32], [-2.23, 5.89, 34.35], [-0.41, 4.2, 33.47], [-2.23, 4.13, 32.18], [-0.47, 5.97, 32.11], [-2.31, 5.98, 30.96], [-1.05, 2.83, 28.6], [-13.12, 2.39, 46.89], [-11.33, 0.1, 46.06], [-13.13, 0.22, 44.71], [-11.32, 2.11, 44.77], [-13.13, 2.06, 43.44], [-11.32, 0.33, 42.56], [-13.12, 2.16, 40.65], [-11.32, 0.27, 39.8], [-13.12, 0.26, 38.46], [-11.32, 2.16, 38.51], [-13.13, 2.16, 37.17], [-11.32, 0.26, 36.32], [-13.28, 1.86, 34.36], [-11.25, 0.25, 33.43], [-13.15, 0.26, 32.09], [-11.39, 2.14, 32.07], [-13.21, 2.06, 30.89], [-12.04, 0.41, 29.59], [-9.51, 2.39, 46.89], [-7.72, 0.1, 46.06], [-9.52, 0.22, 44.71], [-7.72, 2.11, 44.77], [-9.52, 2.06, 43.44], [-7.71, 0.33, 42.56], [-9.51, 2.16, 40.65], [-7.72, 0.27, 39.8], [-9.52, 0.26, 38.46], [-7.71, 2.16, 38.51], [-9.52, 2.16, 37.17], [-7.71, 0.26, 36.32], [-9.57, 2.19, 34.37], [-7.72, 0.29, 33.49], [-9.47, 0.39, 32.21], [-7.63, 2.18, 32.2], [-9.48, 2.18, 31.01], [-7.0, 1.68, 28.74], [-5.91, 2.39, 46.89], [-4.11, 0.1, 46.06], [-5.91, 0.22, 44.71], [-4.11, 2.11, 44.77], [-5.91, 2.06, 43.44], [-4.1, 0.33, 42.56], [-5.91, 2.16, 40.65], [-4.11, 0.27, 39.8], [-5.91, 0.26, 38.46], [-4.11, 2.16, 38.51], [-5.91, 2.16, 37.17], [-4.11, 0.26, 36.32], [-5.76, 2.0, 34.4], [-4.14, 0.33, 33.62], [-5.89, 0.28, 32.11], [-4.04, 2.21, 32.37], [-5.82, 2.28, 31.0], [-3.7, 1.46, 28.6], [-2.3, 2.39, 46.89], [-0.51, 0.1, 46.06], [-2.31, 0.22, 44.71], [-0.5, 2.11, 44.77], [-2.31, 2.06, 43.44], [-0.5, 0.33, 42.56], [-2.3, 2.16, 40.65], [-0.5, 0.27, 39.8], [-2.3, 0.26, 38.46], [-0.5, 2.16, 38.51], [-2.31, 2.16, 37.17], [-0.5, 0.26, 36.32], [-2.24, 1.8, 34.42], [-0.48, 0.3, 33.67], [-2.37, 0.22, 32.17], [-0.52, 2.15, 32.36], [-2.28, 2.15, 31.07], [-0.81, 0.39, 29.88]], "relaxed_positions_A": [[-6.01, 3.54, 6.87], [-8.42, 1.94, 7.5], [-8.42, 6.58, 7.51], [-6.01, 1.07, 8.99], [-6.02, 5.68, 9.14], [-8.42, 3.68, 9.89], [-8.41, 7.48, 11.16], [-6.01, 1.92, 11.83], [-6.01, 4.97, 12.09], [-8.42, 2.62, 13.45], [-8.42, 5.67, 13.71], [-6.01, 0.15, 14.38], [-6.01, 3.94, 15.66], [-8.42, 1.87, 16.33], [-8.42, 6.42, 16.59], [-6.01, 1.17, 17.94], [-6.01, 5.72, 18.2], [-8.42, 3.65, 18.87], [-8.42, 7.44, 20.16], [-6.01, 1.92, 20.83], [-6.01, 4.97, 21.09], [-8.42, 2.62, 22.44], [-8.42, 5.67, 22.7], [-5.94, 0.15, 23.4], [-6.03, 3.78, 24.71], [-8.4, 1.87, 25.31], [-8.41, 6.48, 25.46], [-5.59, 0.96, 27.24], [-6.13, 5.64, 27.21], [-8.11, 3.48, 27.9], [-1.2, 3.54, 6.87], [-3.61, 1.94, 7.5], [-3.62, 6.58, 7.51], [-1.2, 1.07, 8.99], [-1.21, 5.68, 9.14], [-3.61, 3.68, 9.89], [-3.6, 7.48, 11.16], [-1.2, 1.92, 11.83], [-1.2, 4.97, 12.09], [-3.61, 2.62, 13.45], [-3.61, 5.67, 13.71], [-1.2, 0.15, 14.38], [-1.2, 3.94, 15.66], [-3.61, 1.87, 16.33], [-3.61, 6.42, 16.59], [-1.2, 1.17, 17.94], [-1.2, 5.72, 18.2], [-3.61, 3.65, 18.87], [-3.61, 7.44, 20.16], [-1.2, 1.92, 20.83], [-1.2, 4.97, 21.09], [-3.61, 2.62, 22.44], [-3.61, 5.67, 22.7], [-1.22, 0.12, 23.55], [-1.21, 3.8, 24.63], [-3.56, 1.8, 25.24], [-3.66, 6.33, 25.57], [-1.47, 0.79, 27.63], [-1.22, 5.62, 26.91], [-3.3, 3.66, 27.88], [-10.82, 3.54, 6.87], [-13.23, 1.94, 7.5], [-13.23, 6.58, 7.51], [-10.82, 1.07, 8.99], [-10.83, 5.68, 9.14], [-13.23, 3.68, 9.89], [-13.22, 7.48, 11.16], [-10.82, 1.92, 11.83], [-10.82, 4.97, 12.09], [-13.22, 2.62, 13.45], [-13.22, 5.67, 13.71], [-10.82, 0.15, 14.38], [-10.82, 3.94, 15.66], [-13.22, 1.87, 16.33], [-13.22, 6.42, 16.59], [-10.82, 1.17, 17.94], [-10.82, 5.72, 18.2], [-13.22, 3.65, 18.87], [-13.22, 7.44, 20.16], [-10.82, 1.92, 20.83], [-10.82, 4.97, 21.09], [-13.22, 2.62, 22.44], [-13.22, 5.67, 22.7], [-10.86, 0.15, 23.41], [-10.75, 3.74, 24.76], [-13.2, 1.81, 25.39], [-13.18, 6.42, 25.64], [-11.16, 1.03, 27.61], [-10.67, 5.53, 27.24], [-13.58, 3.69, 27.74], [-13.15, 6.11, 46.83], [-11.35, 3.82, 46.0], [-13.15, 3.94, 44.65], [-11.35, 5.83, 44.71], [-13.16, 5.78, 43.38], [-11.34, 4.05, 42.5], [-13.15, 5.88, 40.59], [-11.35, 3.99, 39.74], [-13.15, 3.99, 38.4], [-11.35, 5.88, 38.45], [-13.15, 5.88, 37.11], [-11.35, 3.98, 36.26], [-13.34, 5.92, 34.34], [-11.34, 4.07, 33.41], [-13.18, 4.0, 31.97], [-11.42, 5.91, 32.26], [-12.99, 5.99, 30.85], [-11.82, 2.82, 28.85], [-9.54, 6.11, 46.83], [-7.75, 3.82, 46.0], [-9.55, 3.94, 44.65], [-7.74, 5.83, 44.71], [-9.55, 5.78, 43.38], [-7.74, 4.05, 42.5], [-9.54, 5.88, 40.59], [-7.74, 3.99, 39.74], [-9.55, 3.99, 38.4], [-7.74, 5.88, 38.45], [-9.55, 5.88, 37.11], [-7.74, 3.98, 36.26], [-9.67, 5.77, 34.35], [-7.85, 4.04, 33.51], [-9.58, 3.86, 32.22], [-7.69, 5.89, 32.4], [-8.6, 6.63, 28.59], [-7.56, 3.85, 30.09], [-5.93, 6.11, 46.83], [-4.14, 3.82, 46.0], [-5.94, 3.94, 44.65], [-4.14, 5.83, 44.71], [-5.94, 5.78, 43.38], [-4.13, 4.05, 42.5], [-5.94, 5.88, 40.59], [-4.14, 3.99, 39.74], [-5.94, 3.99, 38.4], [-4.14, 5.88, 38.45], [-5.94, 5.88, 37.11], [-4.13, 3.98, 36.26], [-5.7, 5.78, 34.43], [-4.15, 4.12, 33.54], [-5.93, 3.99, 32.23], [-4.17, 5.88, 32.18], [-6.16, 5.81, 30.9], [-3.98, 3.98, 29.98], [-2.33, 6.11, 46.83], [-0.53, 3.82, 46.0], [-2.33, 3.94, 44.65], [-0.53, 5.83, 44.71], [-2.33, 5.78, 43.38], [-0.52, 4.05, 42.5], [-2.33, 5.88, 40.59], [-0.53, 3.99, 39.74], [-2.33, 3.99, 38.4], [-0.53, 5.88, 38.45], [-2.33, 5.88, 37.11], [-0.53, 3.98, 36.26], [-2.28, 5.88, 34.3], [-0.47, 4.13, 33.43], [-2.27, 4.06, 32.12], [-0.5, 5.91, 32.05], [-2.34, 5.93, 30.88], [-1.08, 2.8, 28.6], [-13.15, 2.31, 46.83], [-11.35, 0.02, 46.0], [-13.15, 0.14, 44.65], [-11.35, 2.04, 44.71], [-13.16, 1.99, 43.38], [-11.34, 0.25, 42.5], [-13.15, 2.09, 40.59], [-11.35, 0.19, 39.74], [-13.15, 0.19, 38.4], [-11.35, 2.09, 38.45], [-13.15, 2.09, 37.11], [-11.35, 0.19, 36.26], [-13.32, 1.87, 34.34], [-11.3, 0.17, 33.45], [-13.18, 0.21, 32.1], [-11.46, 2.08, 32.1], [-13.22, 1.99, 30.87], [-11.76, 0.37, 29.76], [-9.54, 2.31, 46.83], [-7.75, 0.02, 46.0], [-9.55, 0.14, 44.65], [-7.74, 2.04, 44.71], [-9.55, 1.99, 43.38], [-7.74, 0.25, 42.5], [-9.54, 2.09, 40.59], [-7.74, 0.19, 39.74], [-9.55, 0.19, 38.4], [-7.74, 2.09, 38.45], [-9.55, 2.09, 37.11], [-7.74, 0.19, 36.26], [-9.6, 2.08, 34.39], [-7.76, 0.2, 33.45], [-9.53, 0.33, 32.22], [-7.68, 2.09, 32.15], [-9.55, 2.09, 30.99], [-6.96, 1.76, 28.71], [-5.93, 2.31, 46.83], [-4.14, 0.02, 46.0], [-5.94, 0.14, 44.65], [-4.14, 2.04, 44.71], [-5.94, 1.99, 43.38], [-4.13, 0.25, 42.5], [-5.94, 2.09, 40.59], [-4.14, 0.19, 39.74], [-5.94, 0.19, 38.4], [-4.14, 2.09, 38.45], [-5.94, 2.09, 37.11], [-4.13, 0.19, 36.26], [-5.82, 2.04, 34.34], [-4.18, 0.21, 33.52], [-5.94, 0.22, 32.04], [-4.08, 2.12, 32.31], [-5.88, 2.21, 30.95], [-3.72, 1.44, 28.65], [-2.33, 2.31, 46.83], [-0.53, 0.02, 46.0], [-2.33, 0.14, 44.65], [-0.53, 2.04, 44.71], [-2.33, 1.99, 43.38], [-0.52, 0.25, 42.5], [-2.33, 2.09, 40.59], [-0.53, 0.19, 39.74], [-2.33, 0.19, 38.4], [-0.53, 2.09, 38.45], [-2.33, 2.09, 37.11], [-0.53, 0.19, 36.26], [-2.27, 1.8, 34.39], [-0.54, 0.27, 33.59], [-2.4, 0.18, 32.13], [-0.56, 2.11, 32.28], [-2.33, 2.1, 31.0], [-0.8, 0.34, 29.83]], "largest_force_eV_per_A": 0.11}, "notes_on_the_results": {"warnings": ["The joined cell has next to no gap in r²SCAN, so the offsets depend on how the states there are filled.", "The joined cell has rearranged, moving an atom of Bi in BiOF by 2.6 Å, and another search could end elsewhere.", "The crystals have begun to react or mix, and the values include that. These atoms have lost at least half of their shortest bonds to their own crystal, and are bonded to the other: 3 F of BiOF (from Bi to Ca) and 1 Bi of BiOF (from O to Si).", "The comparison with measurements had no search of the whole zone, and took every spin–orbit shift from r²SCAN, so it doesn't test how the edges of BiOF are found here."]}, "run_times": ["structure search with the learned potential PET-MAD and D3 (234 atoms): 1,037 s on 16 vCPUs (AMD EPYC).", "r²SCAN+rVV10 potentials and edges of a bulk crystal in our DFT code, 2 runs (6 to 12 atoms): 4 to 7 s each on 16 vCPUs (AMD EPYC).", "HSE06 band edges of a bulk crystal in our DFT code, 2 runs (6 to 12 atoms): 6 to 19 s each on 16 vCPUs (AMD EPYC, Intel Xeon).", "r²SCAN+rVV10 relaxation of a slab in our DFT code, 3 runs (90 to 234 atoms): 111 to 3,126 s each on 16 vCPUs (AMD EPYC, Intel Xeon).", "r²SCAN+rVV10 single point of a slab in our DFT code (234 atoms): 366 s on 60 vCPUs (AMD EPYC).", "r²SCAN+rVV10 single point of a slab in our DFT code, 2 runs (90 to 144 atoms): 61 to 105 s each on 16 vCPUs (AMD EPYC).", "HSE06 band edges of Ca₂Si, at listed points and over the zone, in our DFT code (12 atoms): 16 s on 16 vCPUs (Intel Xeon).", "HSE06 band edges of BiOF, at listed points and over the zone, in our DFT code (6 atoms): 12 s on 16 vCPUs (AMD EPYC).", "HSE06 band edges of BiOF over the zone, without and with spin–orbit coupling, each started from r²SCAN, in our DFT code (6 atoms): 38 s on 16 vCPUs (Intel Xeon)."]}